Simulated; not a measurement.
{"formula": "La2GaSi2", "space_group": "Immm", "property": "Bader charges", "method": {"name": "r²SCAN, with Bader's analysis of the density", "program": "our DFT code", "known_error": "In our tests on over 100 crystals, our DFT code's and VASP's mean charges of an element differed by 0.01 e in the median, and by about 0.3 e at most, in perchlorates, where our DFT code's match a calculation with all the electrons."}, "notes": ["A Bader charge is not an oxidation state: in a salt it's usually smaller, and in an alloy it also counts how the atoms share the space.", "Our own script averages the atoms' charges, and gives any maximum of the density on a bond between two like atoms of a non-metal or metalloid to those atoms.", "Electrons between the atoms, as in an electride, count as an atom's unless the density has a maximum there."], "values": {"mean_charges_e": {"La": 1.31, "Ga": -0.47, "Si": -1.07}, "mean_basin_volumes_Å3": {"La": 23.6, "Ga": 23.3, "Si": 24.1}}, "structure": {"cell": {"a": 4.292, "b": 5.921, "c": 9.335}, "sites": [["La", "4i", 0, 0, 0.2868], ["Ga", "2b", 0, 0.5, 0.5], ["Si", "4g", 0, 0.2975, 0]], "relaxed_in": "r²SCAN", "starting_structure": "a guess, made by putting other elements into a known structure and scaling its cell"}, "ground_state": {"method": "r²SCAN", "program": "our DFT code", "energy_above_hull_meV_per_atom": 134, "magnetic_order": "none"}, "notes_on_the_results": {"notes": ["The remaining notes are on the crystal's structure and ground state.", "Another structure of this formula, one built by analogy with a form of La₂InSi₂, in space group Pbam, lies 49 meV per atom below the crystal."]}, "run_times": {"this_property": ["Our DFT code, r²SCAN single point with Bader charges (5 atoms, 864 k-points): 18 s on 4 vCPUs (AMD EPYC)."]}}